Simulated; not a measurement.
{"material": "Pm-3m SrZrO₃(110) on Fm-3m Li₂O(111)", "family": "junctions of semiconductors and insulators", "design": {"substrate": "Li2O", "film": "SrZrO3 Pm-3m", "fit": 1}, "method": "One abrupt interface between two stoichiometric slabs in vacuum, at 0 K, with the film strained to the substrate. Indices are on the axes of each space group's standard setting. Each crystal was relaxed beforehand in r²SCAN+rVV10 in VASP. The learned potential PET-MAD ranked its faces and endings, and with D3 chose the arrangement, and but for magnetic metals and some other magnets set the film's thinning and inner displacements and each slab's far face, which DFT holds as they are. r²SCAN+rVV10 in our DFT code (PAW, 480 eV, dipole correction) relaxed up to 6 Å on each side of the interface, and the same atoms of each slab alone, for up to three pairs of endings. The values are those of the pair with the highest work of separation less the cost of its two cuts, which is the potential's less what the bare slabs gain in DFT. Band edges are those of the unstrained bulk crystals in HSE06, plus any spin–orbit shift from r²SCAN in VASP, lined up by the atoms' potentials in each slab's middle, and followed to the interface along any field there.", "check_against_measurements": {"summary": "The valence offsets were compared with published measurements on 103 pairs, whatever face was measured, and the conduction offsets on 40, many of them derived from measured gaps. They were 0.91 and 0.93 eV off (root mean square). Half of the valence offsets were within 0.38 eV, but 19 missed by over 1 eV, and the worst by 3.9 eV. Sorted afterwards, those with a face that is said to be made neutral by a partly filled plane, or with a warning of a field, did no better than predicting no change, and those with a gap of over 6 eV were about 1.2 eV off. The work and the dipole are unchecked. About a fifth of the library was added after this comparison: most of its magnets, ordered alloys and semimetals, every crystal of over 24 atoms, and those with Pr, Nd or a noble gas.", "properties": {"valence offset": {"bar": "missed, with a mean error in a change of 0.92 eV, against a bar of 0.35 and 1.76 for predicting no change", "least_change_taken_as_resolved": "0.95 eV"}, "conduction offset": {"bar": "missed, with a mean error in a change of 0.70 eV, against a bar of 0.35 and 1.42 for predicting no change", "least_change_taken_as_resolved": "0.95 eV"}}}, "known_limit": "Our DFT code often warns that a k-mesh, which is shifted off Γ, lacks the crystal's symmetry. For 107 bulk crystals with that warning, the HSE06 gaps were within 0.1 eV of VASP's. Its effect on the slabs is untested.", "warnings": ["Nothing tests how far the two crystals would react in time, or whether this interface could be grown. Other faces, endings or oxygen contents can give very different values."], "caution": "Some of these results are doubtful; see the notes after them.", "substrate": {"formula": "Li2O", "space_group": "Fm-3m", "lattice_lengths_A": [4.565, 4.565, 4.565], "face": "(111)", "cells_in_the_ending": 1, "outer_planes_before_relaxing": "Li, O at 0.7 Å, Li at 1.3 Å, Li at 2.6 Å", "on_the_relaxed_bare_face": "each element's outermost atom lies at a depth of 0.0 Å for Li and 0.6 Å for O", "hse06_gap_eV": 6.67, "r2scan_rvv10_gap_without_spin_orbit_coupling_eV": 5.72, "spin_orbit_coupling_included": false, "bare_ionisation_energy_eV": 4.97, "bare_electron_affinity_eV": -1.69}, "film": {"formula": "SrZrO3", "space_group": "Pm-3m", "lattice_lengths_A": [4.14, 4.14, 4.14], "face": "(110)", "cells_in_the_ending": 1, "outer_planes_before_relaxing": "O, SrZrO at 1.5 Å, O₂ at 2.9 Å (the cut goes through a plane of O₂, and leaves it partly filled, with O)", "on_the_relaxed_bare_face": "each element's outermost atom lies at a depth of 0.0 Å for O, 0.9 Å for Sr and 1.0 Å for Zr", "note": "The lattice lengths are the unstrained crystal's, and the bare levels the strained film's.", "hse06_gap_eV": 4.85, "r2scan_rvv10_gap_without_spin_orbit_coupling_eV": 3.9, "spin_orbit_coupling_included": true, "bare_ionisation_energy_eV": 7.09, "bare_electron_affinity_eV": 2.24}, "fit": "3 cells of SrZrO₃(110) on 8 of Li₂O(111), with [1-10] along [1-21], in 72.2 Å² and 273 atoms; the film is strained by +4.0% and −4.5% in the plane and +1.1% along its normal", "values": {"valence_offset_eV": -0.69, "conduction_offset_eV": -2.5, "work_of_separation_J_per_m2": 0.84, "shortest_distance_across_A": 1.82, "interface_dipole_eV": 1.42, "alignment": "staggered (type II), with the lower conduction edge in SrZrO₃ and the higher valence edge in Li₂O"}, "standard_errors": {}, "definitions": {"valence_offset_eV": "The film's valence edge less the substrate's.", "conduction_offset_eV": "The film's conduction edge less the substrate's.", "work_of_separation_J_per_m2": "The energy to part the interface into two relaxed slabs, with the film still strained.", "shortest_distance_across_A": "The shortest distance between an atom of the substrate and one of the film.", "interface_dipole_eV": "How far joining raises the film's levels against the substrate's, from where a common vacuum level puts them."}, "search": ["the learned potential PET-MAD, with D3's dispersion, relaxed 32 placings, and has a work of separation of 0.96 J/m² for this one", "Li₂O ends, before relaxing and in one cell of its face, in Li, O at 0.7 Å, Li at 1.3 Å, Li at 2.6 Å", "SrZrO₃ ends, before relaxing and in one cell of its face, in O, SrZrO at 1.5 Å, O₂ at 2.9 Å (the cut goes through a plane of O₂, and leaves it partly filled, with O)"], "other_endings": [], "bonding": "shortest distance across 1.82 Å (O–Li, the film's atom first); contacts within 1.17 times their covalent radii and 0.7 Å of both atoms' shortest: O–Li 12.5 per nm² at 1.82–2.20 Å, Zr–O 2.8 per nm² at 2.07–2.09 Å, Sr–Li 2.8 per nm² at 2.99–3.42 Å", "structure": {"cell_A": [[0.0, 5.591, 0.0], [-12.911, 0.0, 0.0], [0.0, 0.0, 51.84]], "symbols": "Li O Li Li O Li Li O Li Li O Li Li O Li Li O Li Li O Li Li O Li Li O Li Li O Li Li O Li Li O Li Li O Li Li O Li Li O Li Li O Li Li O Li Li O Li Li O Li Li O Li Li O Li Li O Li Li O Li Li O Li Li O Li Li O Li Li O Li Li O Li Li O Li Li O Li Li O Li Li O Li Li O Li Li O Li Li O Li Li O Li Li O Li Li O Li Li O Li Li O Li Li O Li Li O Li Li O Li Li O Li Li O Li Li O Li Li O Li Li O Li Li O Li Li O Li Li O Li Li O Li Li O Li Li O Li Li O Li Li O Li O Sr Zr O O O Sr Zr O O O Sr Zr O O O Sr Zr O O O Sr Zr O O O Sr Zr O O O Sr Zr O O O Sr Zr O O O Sr Zr O O O Sr Zr O O O Sr Zr O O O Sr Zr O O O Sr Zr O O O Sr Zr O O O Sr Zr O O O Sr Zr O O O Sr Zr O O O Sr Zr O O O Sr Zr O O O Sr Zr O O O Sr Zr O O", "substrate_atoms": 168, "positions_from_the_learned_potential_A": [[-9.68, 1.86, 6.76], [-11.29, 2.79, 7.38], [-8.06, 0.93, 8.04], [-11.3, 2.79, 9.35], [-8.06, 0.93, 10.01], [-9.68, 1.86, 10.66], [-8.07, 0.93, 11.96], [-9.68, 1.86, 12.62], [-11.3, 2.8, 13.28], [-9.68, 1.86, 14.6], [-11.3, 2.8, 15.26], [-8.07, 0.93, 15.92], [-11.3, 2.8, 17.23], [-8.07, 0.93, 17.89], [-9.68, 1.86, 18.55], [-8.04, 1.02, 19.86], [-9.68, 1.83, 20.54], [-11.36, 2.83, 21.05], [-9.79, 2.12, 22.4], [-10.02, 5.04, 24.62], [-8.63, 0.81, 24.57], [-11.3, 4.66, 6.76], [-12.91, 5.59, 7.38], [-9.68, 3.73, 8.04], [-12.91, 5.59, 9.35], [-9.68, 3.73, 10.01], [-11.3, 4.66, 10.66], [-9.68, 3.73, 11.96], [-11.3, 4.66, 12.62], [0.0, 5.59, 13.28], [-11.3, 4.66, 14.6], [0.0, 5.59, 15.26], [-9.68, 3.73, 15.92], [0.0, 5.59, 17.23], [-9.68, 3.73, 17.89], [-11.3, 4.66, 18.55], [-9.59, 3.65, 19.9], [-11.24, 4.69, 20.52], [-12.9, 0.01, 21.11], [-11.33, 4.66, 22.5], [-11.44, 2.81, 22.9], [-10.42, 3.24, 24.3], [-6.45, 1.86, 6.76], [-8.07, 2.79, 7.38], [-4.84, 0.93, 8.04], [-8.07, 2.79, 9.35], [-4.84, 0.93, 10.01], [-6.45, 1.86, 10.66], [-4.84, 0.93, 11.96], [-6.46, 1.86, 12.62], [-8.07, 2.8, 13.28], [-6.46, 1.86, 14.6], [-8.07, 2.8, 15.26], [-4.84, 0.93, 15.92], [-8.07, 2.8, 17.23], [-4.84, 0.93, 17.89], [-6.46, 1.86, 18.55], [-4.85, 0.96, 19.87], [-6.47, 1.84, 20.51], [-7.84, 2.78, 21.48], [-6.6, 1.56, 23.74], [-6.91, 5.23, 24.51], [-3.99, 1.09, 24.4], [-8.07, 4.66, 6.76], [-9.68, 5.59, 7.38], [-6.45, 3.73, 8.04], [-9.68, 5.59, 9.35], [-6.45, 3.73, 10.01], [-8.07, 4.66, 10.66], [-6.46, 3.73, 11.96], [-8.07, 4.66, 12.62], [-9.68, 5.59, 13.28], [-8.07, 4.66, 14.6], [-9.68, 5.59, 15.26], [-6.46, 3.73, 15.92], [-9.68, 5.59, 17.23], [-6.46, 3.73, 17.89], [-8.07, 4.66, 18.55], [-6.45, 3.7, 19.88], [-8.04, 4.64, 20.56], [-9.6, 5.57, 20.94], [-8.34, 4.28, 23.65], [-8.34, 2.44, 23.5], [-6.0, 3.57, 24.3], [-3.23, 1.86, 6.76], [-4.84, 2.79, 7.38], [-1.61, 0.93, 8.04], [-4.84, 2.79, 9.35], [-1.61, 0.93, 10.01], [-3.23, 1.86, 10.66], [-1.61, 0.93, 11.96], [-3.23, 1.86, 12.62], [-4.84, 2.8, 13.28], [-3.23, 1.86, 14.6], [-4.84, 2.8, 15.26], [-1.61, 0.93, 15.92], [-4.84, 2.8, 17.23], [-1.61, 0.93, 17.89], [-3.23, 1.86, 18.55], [-1.62, 0.94, 19.83], [-3.25, 1.86, 20.5], [-5.0, 2.68, 21.38], [-3.17, 1.88, 22.42], [-3.1, 0.01, 23.15], [-1.55, 1.1, 23.77], [-4.84, 4.66, 6.76], [-6.45, 5.59, 7.38], [-3.22, 3.73, 8.04], [-6.46, 5.59, 9.35], [-3.22, 3.73, 10.01], [-4.84, 4.66, 10.66], [-3.23, 3.73, 11.96], [-4.84, 4.66, 12.62], [-6.46, 5.59, 13.28], [-4.84, 4.66, 14.6], [-6.46, 5.59, 15.26], [-3.23, 3.73, 15.92], [-6.46, 5.59, 17.23], [-3.23, 3.73, 17.89], [-4.84, 4.66, 18.55], [-3.3, 3.71, 19.89], [-4.88, 4.66, 20.62], [-6.5, 0.01, 21.12], [-4.49, 4.54, 22.56], [-4.64, 2.79, 23.3], [-2.93, 3.54, 23.91], [-12.91, 1.86, 6.76], [-1.61, 2.79, 7.38], [-11.29, 0.93, 8.04], [-1.61, 2.79, 9.35], [-11.29, 0.93, 10.01], [-12.91, 1.86, 10.66], [-11.3, 0.93, 11.96], [-0.0, 1.86, 12.62], [-1.61, 2.8, 13.28], [-0.0, 1.86, 14.6], [-1.61, 2.8, 15.26], [-11.3, 0.93, 15.92], [-1.61, 2.8, 17.23], [-11.3, 0.93, 17.89], [-0.0, 1.86, 18.55], [-11.31, 0.94, 19.84], [-0.01, 1.87, 20.41], [-1.63, 2.84, 21.08], [-0.04, 1.87, 22.3], [-12.89, 0.06, 23.03], [-11.65, 1.16, 23.94], [-1.61, 4.66, 6.76], [-3.23, 5.59, 7.38], [-12.91, 3.73, 8.04], [-3.23, 5.59, 9.35], [-12.91, 3.73, 10.01], [-1.61, 4.66, 10.66], [-0.0, 3.73, 11.96], [-1.61, 4.66, 12.62], [-3.23, 5.59, 13.28], [-1.61, 4.66, 14.6], [-3.23, 5.59, 15.26], [-0.0, 3.73, 15.92], [-3.23, 5.59, 17.23], [-0.0, 3.73, 17.89], [-1.61, 4.66, 18.55], [-0.02, 3.74, 19.81], [-1.62, 4.68, 20.46], [-3.21, 0.04, 21.14], [-1.62, 4.73, 22.42], [-1.53, 2.85, 22.95], [-0.05, 3.79, 23.51], [-10.71, 2.0, 45.08], [-8.56, 3.02, 44.2], [-10.71, 0.35, 44.09], [-8.56, 0.07, 44.15], [-10.71, 4.02, 43.08], [-10.71, 1.19, 42.32], [-8.56, 0.33, 41.1], [-10.71, 3.06, 41.31], [-8.56, 3.03, 41.27], [-10.71, 1.65, 39.78], [-10.71, 4.45, 39.78], [-8.56, 3.05, 38.3], [-10.71, 0.25, 38.3], [-8.56, 0.25, 38.3], [-10.71, 4.45, 36.82], [-10.71, 1.65, 36.82], [-8.56, 0.25, 35.35], [-10.71, 3.05, 35.35], [-8.56, 3.05, 35.35], [-10.71, 1.65, 33.87], [-10.71, 4.45, 33.87], [-8.56, 3.05, 32.39], [-10.71, 0.25, 32.39], [-8.56, 0.25, 32.39], [-10.71, 4.45, 30.91], [-10.71, 1.65, 30.91], [-8.55, 0.3, 29.34], [-10.68, 3.01, 29.37], [-8.55, 2.93, 29.4], [-10.89, 1.28, 28.29], [-10.58, 4.14, 27.67], [-8.48, 3.13, 26.47], [-10.67, 0.28, 26.44], [-8.54, 0.61, 26.73], [-10.94, 2.04, 25.56], [-2.1, 2.0, 45.08], [-12.86, 3.02, 44.2], [-2.1, 0.35, 44.09], [-12.86, 0.07, 44.15], [-2.1, 4.02, 43.08], [-2.1, 1.19, 42.32], [-12.86, 0.33, 41.1], [-2.1, 3.06, 41.31], [-12.86, 3.03, 41.27], [-2.1, 1.65, 39.78], [-2.1, 4.45, 39.78], [-12.86, 3.05, 38.3], [-2.1, 0.25, 38.3], [-12.86, 0.25, 38.3], [-2.1, 4.45, 36.82], [-2.1, 1.65, 36.82], [-12.86, 0.25, 35.35], [-2.1, 3.05, 35.35], [-12.86, 3.05, 35.35], [-2.1, 1.65, 33.87], [-2.1, 4.45, 33.87], [-12.86, 3.05, 32.39], [-2.1, 0.25, 32.39], [-12.86, 0.25, 32.39], [-2.1, 4.45, 30.91], [-2.1, 1.65, 30.91], [-12.78, 0.29, 29.58], [-2.12, 3.06, 29.43], [-12.88, 3.1, 29.37], [-2.22, 1.22, 28.32], [-2.13, 3.99, 27.61], [-12.88, 2.97, 26.71], [-2.12, 0.27, 26.62], [-0.03, 0.03, 26.53], [-2.33, 1.88, 25.5], [-6.4, 2.0, 45.08], [-4.26, 3.02, 44.2], [-6.41, 0.35, 44.09], [-4.25, 0.07, 44.15], [-6.41, 4.02, 43.08], [-6.41, 1.19, 42.32], [-4.25, 0.33, 41.1], [-6.41, 3.06, 41.31], [-4.25, 3.03, 41.27], [-6.41, 1.65, 39.78], [-6.41, 4.45, 39.78], [-4.26, 3.05, 38.3], [-6.41, 0.25, 38.3], [-4.26, 0.25, 38.3], [-6.41, 4.45, 36.82], [-6.41, 1.65, 36.82], [-4.26, 0.25, 35.35], [-6.41, 3.05, 35.35], [-4.26, 3.05, 35.35], [-6.41, 1.65, 33.87], [-6.41, 4.45, 33.87], [-4.26, 3.05, 32.39], [-6.41, 0.25, 32.39], [-4.26, 0.25, 32.39], [-6.41, 4.45, 30.91], [-6.41, 1.65, 30.91], [-4.34, 0.3, 29.65], [-6.43, 3.04, 29.39], [-4.24, 3.2, 29.47], [-6.05, 1.41, 28.21], [-6.57, 4.28, 27.74], [-4.3, 3.01, 26.82], [-6.37, 0.36, 26.39], [-4.25, 5.52, 26.28], [-6.25, 2.17, 25.57]], "relaxed_positions_A": [[-9.68, 1.86, 6.76], [-11.29, 2.79, 7.38], [-8.06, 0.93, 8.04], [-11.3, 2.79, 9.35], [-8.06, 0.93, 10.01], [-9.68, 1.86, 10.66], [-8.07, 0.93, 11.96], [-9.68, 1.86, 12.62], [-11.3, 2.8, 13.28], [-9.68, 1.86, 14.6], [-11.3, 2.8, 15.26], [-8.07, 0.93, 15.92], [-11.3, 2.8, 17.23], [-8.07, 0.93, 17.89], [-9.68, 1.86, 18.55], [-8.04, 1.02, 19.87], [-9.68, 1.83, 20.56], [-11.35, 2.81, 21.07], [-9.78, 2.11, 22.46], [-9.97, 5.01, 24.81], [-8.6, 0.83, 24.69], [-11.3, 4.66, 6.76], [-12.91, 5.59, 7.38], [-9.68, 3.73, 8.04], [-12.91, 5.59, 9.35], [-9.68, 3.73, 10.01], [-11.3, 4.66, 10.66], [-9.68, 3.73, 11.96], [-11.3, 4.66, 12.62], [0.0, 5.59, 13.28], [-11.3, 4.66, 14.6], [0.0, 5.59, 15.26], [-9.68, 3.73, 15.92], [0.0, 5.59, 17.23], [-9.68, 3.73, 17.89], [-11.3, 4.66, 18.55], [-9.58, 3.64, 19.91], [-11.24, 4.68, 20.53], [-12.93, -0.0, 21.13], [-11.37, 4.64, 22.49], [-11.43, 2.8, 22.94], [-10.4, 3.25, 24.36], [-6.45, 1.86, 6.76], [-8.07, 2.79, 7.38], [-4.84, 0.93, 8.04], [-8.07, 2.79, 9.35], [-4.84, 0.93, 10.01], [-6.45, 1.86, 10.66], [-4.84, 0.93, 11.96], [-6.46, 1.86, 12.62], [-8.07, 2.8, 13.28], [-6.46, 1.86, 14.6], [-8.07, 2.8, 15.26], [-4.84, 0.93, 15.92], [-8.07, 2.8, 17.23], [-4.84, 0.93, 17.89], [-6.46, 1.86, 18.55], [-4.85, 0.96, 19.89], [-6.47, 1.84, 20.52], [-7.84, 2.78, 21.51], [-6.54, 1.65, 23.84], [-6.9, 5.24, 24.68], [-3.98, 1.03, 24.51], [-8.07, 4.66, 6.76], [-9.68, 5.59, 7.38], [-6.45, 3.73, 8.04], [-9.68, 5.59, 9.35], [-6.45, 3.73, 10.01], [-8.07, 4.66, 10.66], [-6.46, 3.73, 11.96], [-8.07, 4.66, 12.62], [-9.68, 5.59, 13.28], [-8.07, 4.66, 14.6], [-9.68, 5.59, 15.26], [-6.46, 3.73, 15.92], [-9.68, 5.59, 17.23], [-6.46, 3.73, 17.89], [-8.07, 4.66, 18.55], [-6.45, 3.7, 19.9], [-8.04, 4.64, 20.57], [-9.6, 5.57, 20.96], [-8.29, 4.28, 23.77], [-8.34, 2.44, 23.56], [-5.9, 3.64, 24.47], [-3.23, 1.86, 6.76], [-4.84, 2.79, 7.38], [-1.61, 0.93, 8.04], [-4.84, 2.79, 9.35], [-1.61, 0.93, 10.01], [-3.23, 1.86, 10.66], [-1.61, 0.93, 11.96], [-3.23, 1.86, 12.62], [-4.84, 2.8, 13.28], [-3.23, 1.86, 14.6], [-4.84, 2.8, 15.26], [-1.61, 0.93, 15.92], [-4.84, 2.8, 17.23], [-1.61, 0.93, 17.89], [-3.23, 1.86, 18.55], [-1.63, 0.94, 19.84], [-3.25, 1.85, 20.51], [-5.01, 2.68, 21.4], [-3.2, 1.85, 22.46], [-3.1, 0.03, 23.18], [-1.55, 1.09, 23.83], [-4.84, 4.66, 6.76], [-6.45, 5.59, 7.38], [-3.22, 3.73, 8.04], [-6.46, 5.59, 9.35], [-3.22, 3.73, 10.01], [-4.84, 4.66, 10.66], [-3.23, 3.73, 11.96], [-4.84, 4.66, 12.62], [-6.46, 5.59, 13.28], [-4.84, 4.66, 14.6], [-6.46, 5.59, 15.26], [-3.23, 3.73, 15.92], [-6.46, 5.59, 17.23], [-3.23, 3.73, 17.89], [-4.84, 4.66, 18.55], [-3.31, 3.7, 19.92], [-4.87, 4.66, 20.65], [-6.5, 0.01, 21.15], [-4.46, 4.51, 22.62], [-4.67, 2.77, 23.35], [-2.89, 3.37, 24.08], [-12.91, 1.86, 6.76], [-1.61, 2.79, 7.38], [-11.29, 0.93, 8.04], [-1.61, 2.79, 9.35], [-11.29, 0.93, 10.01], [-12.91, 1.86, 10.66], [-11.3, 0.93, 11.96], [0.0, 1.86, 12.62], [-1.61, 2.8, 13.28], [0.0, 1.86, 14.6], [-1.61, 2.8, 15.26], [-11.3, 0.93, 15.92], [-1.61, 2.8, 17.23], [-11.3, 0.93, 17.89], [0.0, 1.86, 18.55], [-11.32, 0.93, 19.85], [-0.01, 1.86, 20.43], [-1.63, 2.83, 21.11], [-0.04, 1.85, 22.33], [-12.88, 0.03, 23.07], [-11.68, 1.16, 24.04], [-1.61, 4.66, 6.76], [-3.23, 5.59, 7.38], [-12.91, 3.73, 8.04], [-3.23, 5.59, 9.35], [-12.91, 3.73, 10.01], [-1.61, 4.66, 10.66], [0.0, 3.73, 11.96], [-1.61, 4.66, 12.62], [-3.23, 5.59, 13.28], [-1.61, 4.66, 14.6], [-3.23, 5.59, 15.26], [0.0, 3.73, 15.92], [-3.23, 5.59, 17.23], [0.0, 3.73, 17.89], [-1.61, 4.66, 18.55], [-0.03, 3.73, 19.83], [-1.62, 4.68, 20.48], [-3.21, 0.03, 21.17], [-1.64, 4.7, 22.47], [-1.53, 2.82, 22.97], [-0.05, 3.76, 23.59], [-10.69, 2.05, 45.23], [-8.54, 3.07, 44.35], [-10.69, 0.41, 44.23], [-8.54, 0.12, 44.3], [-10.69, 4.07, 43.23], [-10.69, 1.25, 42.46], [-8.54, 0.38, 41.24], [-10.69, 3.11, 41.46], [-8.54, 3.09, 41.42], [-10.69, 1.7, 39.93], [-10.69, 4.5, 39.93], [-8.54, 3.1, 38.45], [-10.69, 0.31, 38.45], [-8.54, 0.31, 38.45], [-10.69, 4.5, 36.97], [-10.69, 1.7, 36.97], [-8.54, 0.31, 35.49], [-10.69, 3.1, 35.49], [-8.54, 3.1, 35.49], [-10.69, 1.7, 34.01], [-10.69, 4.5, 34.01], [-8.54, 3.1, 32.53], [-10.69, 0.31, 32.53], [-8.54, 0.31, 32.53], [-10.69, 4.5, 31.05], [-10.69, 1.7, 31.05], [-8.51, 0.33, 29.47], [-10.64, 3.06, 29.53], [-8.53, 2.97, 29.54], [-10.95, 1.39, 28.39], [-10.56, 4.23, 27.84], [-8.48, 3.22, 26.56], [-10.65, 0.34, 26.56], [-8.53, 0.7, 26.88], [-10.94, 2.07, 25.65], [-2.08, 2.05, 45.23], [-12.84, 3.07, 44.35], [-2.08, 0.41, 44.23], [-12.84, 0.12, 44.3], [-2.08, 4.07, 43.23], [-2.08, 1.25, 42.46], [-12.84, 0.38, 41.24], [-2.08, 3.11, 41.46], [-12.84, 3.09, 41.42], [-2.08, 1.7, 39.93], [-2.08, 4.5, 39.93], [-12.84, 3.1, 38.45], [-2.08, 0.31, 38.45], [-12.84, 0.31, 38.45], [-2.08, 4.5, 36.97], [-2.08, 1.7, 36.97], [-12.84, 0.31, 35.49], [-2.08, 3.1, 35.49], [-12.84, 3.1, 35.49], [-2.08, 1.7, 34.01], [-2.08, 4.5, 34.01], [-12.84, 3.1, 32.53], [-2.08, 0.31, 32.53], [-12.84, 0.31, 32.53], [-2.08, 4.5, 31.05], [-2.08, 1.7, 31.05], [-12.76, 0.33, 29.74], [-2.09, 3.12, 29.58], [-12.87, 3.2, 29.55], [-2.2, 1.3, 28.43], [-2.11, 4.06, 27.75], [-12.78, 3.04, 26.93], [-2.1, 0.32, 26.74], [-0.02, 0.05, 26.61], [-2.37, 1.9, 25.56], [-6.38, 2.05, 45.23], [-4.24, 3.07, 44.35], [-6.39, 0.41, 44.23], [-4.23, 0.12, 44.3], [-6.39, 4.07, 43.23], [-6.39, 1.25, 42.46], [-4.23, 0.38, 41.24], [-6.39, 3.11, 41.46], [-4.23, 3.09, 41.42], [-6.39, 1.7, 39.93], [-6.39, 4.5, 39.93], [-4.24, 3.1, 38.45], [-6.39, 0.31, 38.45], [-4.24, 0.31, 38.45], [-6.39, 4.5, 36.97], [-6.39, 1.7, 36.97], [-4.24, 0.31, 35.49], [-6.39, 3.1, 35.49], [-4.24, 3.1, 35.49], [-6.39, 1.7, 34.01], [-6.39, 4.5, 34.01], [-4.24, 3.1, 32.53], [-6.39, 0.31, 32.53], [-4.24, 0.31, 32.53], [-6.39, 4.5, 31.05], [-6.39, 1.7, 31.05], [-4.3, 0.34, 29.8], [-6.4, 3.09, 29.53], [-4.22, 3.28, 29.62], [-5.99, 1.48, 28.35], [-6.58, 4.35, 27.91], [-4.27, 3.04, 26.98], [-6.36, 0.41, 26.53], [-4.24, 5.53, 26.4], [-6.23, 2.23, 25.7]], "largest_force_eV_per_A": 0.025}, "notes_on_the_results": {"warnings": ["SrZrO₃'s bare levels, and so the dipole, are those of its partly filled plane, and may be far from a real surface's. So may the line-up, where the crystals hardly bond.", "The joined cell has rearranged, moving an atom of O in Li₂O by 1.8 Å, and another search could end elsewhere."]}, "run_times": ["structure search with the learned potential PET-MAD and D3 (273 atoms): 775 s on 16 vCPUs (AMD EPYC).", "r²SCAN+rVV10 potentials and edges of a bulk crystal in our DFT code, 2 runs (3 to 5 atoms): 4 s each on 16 vCPUs (AMD EPYC).", "HSE06 band edges of a bulk crystal in our DFT code, 2 runs (3 to 5 atoms): 4 to 7 s each on 16 vCPUs (AMD EPYC).", "r²SCAN+rVV10 relaxation of a slab in our DFT code, 3 runs (105 to 273 atoms): 74 to 966 s each on 16 vCPUs (AMD EPYC).", "r²SCAN+rVV10 single point of a slab in our DFT code, 3 runs (105 to 273 atoms): 30 to 299 s each on 16 vCPUs (AMD EPYC, Intel Xeon)."]}